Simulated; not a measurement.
{"reaction": "MoO2Br2 + HF → MoO(OH)Br2F", "what": "Addition in the gas: the H–F bond of HF adds across Mo=O, with F going to Mo.", "about": "One reaction of two uncharged molecules in the gas. The first is a precursor for atomic layer or chemical vapour deposition, a fragment of one or the product of its earlier exchanges, and the other a co-reactant, etchant, by-product or radical that it may meet. Such reactions run where doses overlap, and are only analogues of those on a surface. The reaction was listed by rule, so the same pair may react faster in another way, and its molecules may never have been made. Each is taken as a monomer, though some, such as BH3 and many of Al's, dimerise. Formulas show which atoms are joined, and no multiple bonds.", "method": {"program": "PySCF 2.15.1, in Gaussian basis sets with density fitting. Elements beyond Kr have scalar-relativistic core potentials, and lighter ones no relativity.", "search": "The learned potential OrbMol-v2 searched each molecule's shapes, conformers and spins. It sought the path from random guesses with the bonds half made, and by drawing the free molecules together, and followed each saddle down on both sides. Isomers of one complex are taken to interconvert freely.", "structures": "The lowest few forms of each molecule and the lowest path's saddles were relaxed in ωB97X-D3(BJ), in def2-TZVP with def2-SVP on C and H. So were that path's intermediates, and the reactants' complex and the deepest one where the potential binds them by over 34 kJ/mol, in one whole spin. That functional also gave the harmonic vibrations (by finite differences), the dipoles, the Mayer bond orders and the Hirshfeld charges, whose free atoms are spherical, spin-restricted Hartree–Fock ones.", "energies": "Single points on those structures in def2-TZVPD, with no counterpoise correction. ωB97M-V is the main method, and each molecule has the spin that is lowest in it. Open shells are unrestricted, and so is a singlet saddle, pair's complex or molecule with a partly filled d shell, where ωB97X-D3(BJ) finds that lower. Those states were tested for stability only in that functional, from which the others start. The d⁰ molecules of Cr, Ru and Os were tested too, unless a doubt says otherwise, but are taken as open shells only where all four functionals prefer that by 8 kJ/mol or more, since exact exchange favours it. Other singlet molecules are restricted and untested. r²SCAN has no exact exchange, and usually puts barriers too low. Spin–orbit coupling is left out, but for the levels of free O, OH and halogen atoms, which are from separate first-order PBE0 runs in our DFT code.", "CCSD(T)": "On restricted Hartree–Fock orbitals with a frozen core, in def2-TZVPP, plus MP2's change on going to def2-QZVPP. It isn't extrapolated to a complete basis. Transition metals' outer s and p shells, and the d shells of Ga to Br and In to I, are correlated in these valence bases with no counterpoise correction, which overbinds their saddles and complexes (by up to 26 kJ/mol, or 39%, in a few tests in MP2).", "thermal_terms": "Ideal gases at 1 bar, of rigid rotors with unscaled harmonic vibrations, each in one conformer. The entropy of modes under about 100 cm⁻¹ is damped by Grimme's formula. All the methods share these terms.", "rates": "Transition-state theory from the free reactants over each saddle, with Eckart's tunnelling. That is in series with their meeting, as hard spheres 5 Å across, and with the products' parting, by detailed balance with such a meeting (or for a single product, with its falling apart at kT/h). They're forward rates, in the limit of high pressure, with any complex in a steady state. An error of 10 kJ/mol changes one eightfold at 300 °C. The shared entropies' error can be tenfold too, and isn't in the spread."}, "known_errors": ["Against measurements on small molecules, ωB97M-V missed three of our five marks. Its reaction enthalpies are off by 7 kJ/mol on average (8%) in 27 cases with no transition metal, which passed, and by 20 (24%) in 14 with one, which missed. Its 16 rates of abstraction are off threefold on average, which passed. Its 12 other rates are off twentyfold, and their changes between like cases by 106%, which missed. The worst are its only two of transition metals: Ti(NMe2)4 with NH3 is ten million times too slow, for no known reason, and Fe(CO)4 with H2, which changes spin, 20,000 times too fast. Its 20 activation energies are off by 7 kJ/mol (42%), which missed. In that order CCSD(T), which lacks that Ti case, is off by 6%, 16%, elevenfold, eightfold and 21%. Four more cases have no calculated rate. Nearly all the rates are of silanes and germanes, and none is of Mo, W, Ru, Rh or Ir, nor of an exchange between centres, a silylation, an addition to an oxo or a transfer of O.", "In 47 random cases with a rate, most of them small, a separate search from other random starts gave one over ten times higher in 1 (2%), by 300,000 times, and over ten times lower in 2.", "DFT refines only the potential's lowest saddle for a stage, unless that fails. "], "molecules": {"MoO2Br2": {"spin": "singlet", "charges_e": ["Mo +0.83"], "dipole_D": 1.25, "symmetry_number": 2}, "HF": {"spin": "singlet", "reacting_bonds": ["H–F 0.93 Å, order 0.97"], "dipole_D": 1.9, "symmetry_number": 1}, "MoO(OH)Br2F": {"spin": "singlet", "reacting_bonds": ["Mo–F 1.85 Å, order 0.90", "H–O 0.97 Å, order 0.93"], "charges_e": ["Mo +0.89"], "dipole_D": 2.7, "symmetry_number": 1}}, "the_parted_bond_in_the_product": "H–F 4.17 Å, order 0.00", "reaction_enthalpy_at_298_K_kJ_mol": {"ωB97M-V": -10.5, "PW6B95-D3(BJ)": -8.3, "PBE0-D3(BJ)": -9.7, "r²SCAN-D4": -25.9, "CCSD(T)": 16.3, "range": "42.2 kJ/mol, 298% of their mean size", "signs": "differ"}, "of_which_zero_point_kJ_mol": 8.4, "reaction_entropy_at_298_K_J_mol_K": -134.2, "ωB97M-V_reaction_free_energy_at_1_bar_kJ_mol": {"100 °C": 39.9, "200 °C": 53.7, "300 °C": 67.5, "400 °C": 81.1}, "paths": [{"whole_spin": "singlet", "tries": 192, "path": "The lowest found. A lower one may exist.", "stages": [{"saddle_between": "the reactants' complex and the product, by descents in DFT", "imaginary_mode_cm-1": "896i", "enthalpy_over_the_free_reactants_at_298_K_kJ_mol": {"ωB97M-V": 56.7, "PW6B95-D3(BJ)": 55.4, "PBE0-D3(BJ)": 52.8, "r²SCAN-D4": 37.9, "CCSD(T)": 67.4, "range": "29.5 kJ/mol, 55% of their mean size", "signs": "agree"}, "of_which_zero_point_kJ_mol": 0.4, "entropy_at_298_K_J_mol_K": -143.6, "parting": ["H–F 1.29 Å, order 0.32"], "forming": ["Mo–F 2.19 Å, order 0.43", "H–O 1.13 Å, order 0.59"], "charge_on_the_first_reactants_atoms_e": 0.16, "structure_Å": "Mo 0.00 0.00 0.00; Br -1.80 1.19 0.99; Br -0.64 -1.87 -1.31; O 1.43 0.92 -0.51; O 0.63 -0.75 1.32; F -0.41 1.19 -1.79; H 0.80 1.33 -1.36"}]}], "rates": {"°C": [100, 200, 300, 400], "log10_rate_constant_cm3_per_molecule_and_s": {"ωB97M-V": [-21.6, -19.9, -18.8, -17.9], "PW6B95-D3(BJ)": [-21.5, -19.8, -18.6, -17.8], "PBE0-D3(BJ)": [-21.1, -19.5, -18.4, -17.6], "r²SCAN-D4": [-19.0, -17.8, -17.0, -16.5], "CCSD(T)": [-23.1, -21.1, -19.7, -18.7], "range": [4.1, 3.3, 2.7, 2.2]}, "ωB97M-V_log10_chance_per_collision": [-12.3, -10.7, -9.6, -8.8], "ωB97M-V_limited_at_300_°C_by": "a saddle", "ωB97M-V_tunnelling_factor_at_the_highest_saddle": [1.7, 1.4, 1.3, 1.2]}, "doubts": ["A single product has to lose its energy in collisions, so at a reactor's low pressure the rate can be far lower, or the product may fall apart in another way."], "run_times": ["search over shapes, conformers and spins, with the learned potential OrbMol-v2, 3 runs (2 to 7 atoms): 12 to 22 s each on 4 vCPUs (AMD EPYC, Intel Xeon).", "ωB97X-D3(BJ) relaxations and vibrations, and single points in four functionals, in PySCF, 2 runs (5 to 7 atoms): 280 to 829 s each on 8 vCPUs (AMD EPYC).", "ωB97X-D3(BJ) relaxations and vibrations, and single points in four functionals, in PySCF (2 atoms): 10 s on 4 vCPUs (AMD EPYC).", "search for a reaction's path, with the learned potential OrbMol-v2, 2 runs (7 atoms): 110 to 111 s each on 16 vCPUs (AMD EPYC, Intel Xeon).", "ωB97X-D3(BJ) saddle search and vibrations, and single points in four functionals, in PySCF (7 atoms): 1,230 s on 8 vCPUs (Intel Xeon).", "CCSD(T) in a triple-zeta basis, and MP2 in that and a quadruple-zeta one, in PySCF, 2 runs (7 atoms): 1,216 to 1,420 s each on 16 vCPUs (AMD EPYC).", "CCSD(T) in a triple-zeta basis, and MP2 in that and a quadruple-zeta one, in PySCF (5 atoms): 796 s on 8 vCPUs (AMD EPYC).", "CCSD(T) in a triple-zeta basis, and MP2 in that and a quadruple-zeta one, in PySCF (2 atoms): 4 s on 4 vCPUs (AMD EPYC)."]}